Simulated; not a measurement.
{"material": "P4/nmm LiOH(001) on Cmcm MgTi₂O₅(110)", "family": "junctions of semiconductors and insulators", "design": {"substrate": "MgTi2O5", "film": "LiOH", "fit": 1}, "method": "One abrupt interface between two stoichiometric slabs in vacuum, at 0 K, with the film strained to the substrate. Indices are on the axes of each space group's standard setting. Each crystal was relaxed beforehand in r²SCAN+rVV10 in VASP. The learned potential PET-MAD ranked its faces and endings, and with D3 chose the arrangement, and but for magnetic metals and some other magnets set the film's thinning and inner displacements and each slab's far face, which DFT holds as they are. r²SCAN+rVV10 in our DFT code (PAW, 480 eV, dipole correction) relaxed up to 6 Å on each side of the interface, and the same atoms of each slab alone, for up to three pairs of endings. The values are those of the pair with the highest work of separation less the cost of its two cuts, which is the potential's less what the bare slabs gain in DFT. Band edges are those of the unstrained bulk crystals in HSE06, plus any spin–orbit shift from r²SCAN in VASP, lined up by the atoms' potentials in each slab's middle, and followed to the interface along any field there.", "check_against_measurements": {"summary": "The valence offsets were compared with published measurements on 103 pairs, whatever face was measured, and the conduction offsets on 40, many of them derived from measured gaps. They were 0.91 and 0.93 eV off (root mean square). Half of the valence offsets were within 0.38 eV, but 19 missed by over 1 eV, and the worst by 3.9 eV. Sorted afterwards, those with a face that is said to be made neutral by a partly filled plane, or with a warning of a field, did no better than predicting no change, and those with a gap of over 6 eV were about 1.2 eV off. The work and the dipole are unchecked. About a fifth of the library was added after this comparison: most of its magnets, ordered alloys and semimetals, every crystal of over 24 atoms, and those with Pr, Nd or a noble gas.", "properties": {"valence offset": {"bar": "missed, with a mean error in a change of 0.92 eV, against a bar of 0.35 and 1.76 for predicting no change", "least_change_taken_as_resolved": "0.95 eV"}, "conduction offset": {"bar": "missed, with a mean error in a change of 0.70 eV, against a bar of 0.35 and 1.42 for predicting no change", "least_change_taken_as_resolved": "0.95 eV"}}}, "known_limit": "Our DFT code often warns that a k-mesh, which is shifted off Γ, lacks the crystal's symmetry. For 107 bulk crystals with that warning, the HSE06 gaps were within 0.1 eV of VASP's. Its effect on the slabs is untested.", "warnings": ["Nothing tests how far the two crystals would react in time, or whether this interface could be grown. Other faces, endings or oxygen contents can give very different values."], "caution": "Some of these results are doubtful; see the notes after them.", "substrate": {"formula": "MgTi2O5", "space_group": "Cmcm", "lattice_lengths_A": [3.732, 9.705, 9.969], "face": "(110)", "cells_in_the_ending": 1, "outer_planes_before_relaxing": "O₂, MgTi₂O at 0.5 Å, O₂ at 0.9 Å, O₂ at 1.3 Å", "on_the_relaxed_bare_face": "each element's outermost atom lies at a depth of 0.0 Å for O, 0.4 Å for Mg and 0.7 Å for Ti", "hse06_gap_eV": 4.45, "r2scan_rvv10_gap_without_spin_orbit_coupling_eV": 3.23, "spin_orbit_coupling_included": false, "bare_ionisation_energy_eV": 7.72, "bare_electron_affinity_eV": 3.27}, "film": {"formula": "LiOH", "space_group": "P4/nmm", "lattice_lengths_A": [3.505, 3.505, 4.086], "face": "(001)", "cells_in_the_ending": 1, "outer_planes_before_relaxing": "H, O at 1.0 Å, Li₂ at 1.8 Å, O at 2.6 Å", "on_the_relaxed_bare_face": "each element's outermost atom lies at a depth of 0.0 Å for H, 1.0 Å for O and 1.8 Å for Li", "note": "The lattice lengths are the unstrained crystal's, and the bare levels the strained film's.", "hse06_gap_eV": 6.19, "r2scan_rvv10_gap_without_spin_orbit_coupling_eV": 4.93, "spin_orbit_coupling_included": false, "bare_ionisation_energy_eV": 6.05, "bare_electron_affinity_eV": -0.14}, "fit": "4 cells of LiOH(001) on 1 of MgTi₂O₅(110), with [110] along [1-10], in 51.8 Å² and 216 atoms; the film is strained by +4.9% and +0.6% in the plane and −2.9% along its normal", "values": {"valence_offset_eV": -0.23, "conduction_offset_eV": 1.5, "work_of_separation_J_per_m2": 0.61, "shortest_distance_across_A": 1.71, "interface_dipole_eV": -1.91, "alignment": "straddling (type I), with the lower conduction edge in MgTi₂O₅ and the higher valence edge in MgTi₂O₅"}, "standard_errors": {}, "definitions": {"valence_offset_eV": "The film's valence edge less the substrate's.", "conduction_offset_eV": "The film's conduction edge less the substrate's.", "work_of_separation_J_per_m2": "The energy to part the interface into two relaxed slabs, with the film still strained.", "shortest_distance_across_A": "The shortest distance between an atom of the substrate and one of the film.", "interface_dipole_eV": "How far joining raises the film's levels against the substrate's, from where a common vacuum level puts them."}, "search": ["the learned potential PET-MAD, with D3's dispersion, relaxed 32 placings, and has a work of separation of 0.68 J/m² for this one", "MgTi₂O₅ ends, before relaxing and in one cell of its face, in O₂, MgTi₂O at 0.5 Å, O₂ at 0.9 Å, O₂ at 1.3 Å", "LiOH ends, before relaxing and in one cell of its face, in H, O at 1.0 Å, Li₂ at 1.8 Å, O at 2.6 Å"], "other_endings": [], "bonding": "shortest distance across 1.71 Å (H–O, the film's atom first); contacts within 1.17 times their covalent radii and 0.7 Å of both atoms' shortest: Li–O 1.9 per nm² at 2.06 Å, O–Mg 1.9 per nm² at 2.07 Å, O–Ti 1.9 per nm² at 2.11 Å", "structure": {"cell_A": [[5.199, 0.0, 0.0], [0.0, 9.969, 0.0], [0.0, 0.0, 53.76]], "symbols": "O O O Mg Ti Ti O O O O Ti Ti Mg O O O O O O Mg Ti Ti O O O O Ti Ti Mg O O O O O O Mg Ti Ti O O O O Ti Ti Mg O O O O O O Mg Ti Ti O O O O Ti Ti Mg O O O O O O Mg Ti Ti O O O O Ti Ti Mg O O O O O O Mg Ti Ti O O O O Ti Ti Mg O O O H O Li Li O H H O Li Li O H H O Li Li O H H O Li Li O H H O Li Li O H H O Li Li O H H O Li Li O H H O Li Li O H H O Li Li O H H O Li Li O H H O Li Li O H H O Li Li O H H O Li Li O H H O Li Li O H H O Li Li O H H O Li Li O H H O Li Li O H H O Li Li O H H O Li Li O H H O Li Li O H", "substrate_atoms": 96, "positions_from_the_learned_potential_A": [[4.05, 9.41, 7.0], [4.04, 5.54, 7.0], [4.89, 2.49, 7.22], [4.97, 7.48, 7.4], [0.21, 4.3, 7.68], [0.21, 0.69, 7.68], [1.19, 8.85, 7.66], [1.19, 6.1, 7.66], [1.95, 1.11, 8.2], [1.95, 3.88, 8.2], [2.77, 5.63, 8.38], [2.77, 9.32, 8.39], [3.24, 2.49, 8.74], [3.5, 7.48, 8.78], [4.42, 0.7, 9.19], [4.42, 4.29, 9.19], [2.53, 9.38, 10.41], [2.53, 5.58, 10.41], [3.37, 2.49, 10.78], [3.56, 7.48, 10.81], [4.14, 4.32, 11.12], [4.14, 0.66, 11.11], [4.94, 8.84, 11.36], [4.94, 6.11, 11.35], [0.56, 1.13, 11.75], [0.56, 3.86, 11.75], [1.36, 5.65, 11.98], [1.36, 9.3, 11.98], [1.94, 2.49, 12.21], [2.13, 7.48, 12.28], [3.0, 0.62, 12.61], [3.0, 4.36, 12.61], [1.18, 9.35, 13.91], [1.18, 5.61, 13.91], [2.04, 2.49, 14.24], [2.24, 7.48, 14.32], [2.81, 4.32, 14.54], [2.81, 0.67, 14.54], [3.59, 8.84, 14.84], [3.59, 6.12, 14.84], [4.44, 1.13, 15.17], [4.44, 3.85, 15.17], [0.03, 5.65, 15.47], [0.03, 9.3, 15.47], [0.6, 2.49, 15.69], [0.79, 7.48, 15.76], [1.66, 0.62, 16.1], [1.66, 4.36, 16.1], [5.04, 9.35, 17.39], [5.04, 5.61, 17.39], [0.7, 2.49, 17.73], [0.9, 7.48, 17.8], [1.47, 4.32, 18.02], [1.47, 0.67, 18.02], [2.25, 8.84, 18.32], [2.25, 6.12, 18.32], [3.1, 1.13, 18.65], [3.1, 3.85, 18.65], [3.89, 5.65, 18.95], [3.89, 9.3, 18.95], [4.46, 2.49, 19.17], [4.65, 7.48, 19.25], [0.32, 0.62, 19.58], [0.32, 4.36, 19.58], [3.7, 9.35, 20.88], [3.7, 5.61, 20.88], [4.56, 2.49, 21.21], [4.76, 7.48, 21.29], [0.12, 4.28, 21.54], [0.12, 0.66, 21.53], [0.91, 8.84, 21.8], [0.91, 6.11, 21.75], [1.75, 1.13, 22.16], [1.76, 3.85, 22.13], [2.54, 5.65, 22.34], [2.54, 9.32, 22.42], [3.12, 2.49, 22.72], [3.31, 7.47, 22.71], [4.17, 0.64, 23.08], [4.19, 4.34, 23.1], [2.34, 9.33, 24.34], [2.28, 5.6, 24.25], [3.19, 2.49, 24.79], [3.47, 7.5, 24.72], [3.96, 4.35, 25.1], [3.96, 0.63, 25.07], [4.82, 8.85, 25.23], [4.77, 6.1, 25.21], [0.38, 1.12, 25.75], [0.33, 3.89, 25.9], [1.31, 5.68, 25.75], [1.26, 9.28, 25.94], [1.75, 2.47, 26.18], [1.91, 7.43, 26.17], [2.83, 0.4, 26.59], [2.74, 4.59, 26.51], [5.16, 2.2, 46.76], [5.17, 2.2, 45.8], [3.87, 3.45, 45.0], [1.26, 3.45, 45.0], [5.17, 4.7, 44.19], [5.16, 4.69, 43.23], [5.15, 2.2, 42.8], [5.16, 2.2, 41.84], [3.86, 3.45, 41.05], [1.26, 3.44, 41.04], [5.16, 4.69, 40.25], [5.16, 4.69, 39.28], [5.16, 2.2, 38.84], [5.16, 2.2, 37.87], [3.86, 3.45, 37.08], [1.26, 3.44, 37.07], [5.16, 4.69, 36.28], [5.16, 4.69, 35.31], [5.16, 2.2, 34.87], [5.16, 2.2, 33.9], [3.86, 3.45, 33.11], [1.26, 3.44, 33.1], [5.16, 4.69, 32.31], [5.17, 4.74, 31.35], [4.85, 1.5, 30.47], [4.98, 1.93, 29.62], [3.81, 3.43, 29.39], [1.11, 3.39, 29.45], [5.15, 4.71, 28.7], [5.07, 4.43, 27.77], [5.16, 7.18, 46.76], [5.17, 7.19, 45.8], [3.87, 8.44, 45.0], [1.26, 8.43, 45.0], [5.17, 9.68, 44.19], [5.16, 9.68, 43.23], [5.15, 7.18, 42.8], [5.16, 7.18, 41.84], [3.86, 8.43, 41.05], [1.26, 8.43, 41.04], [5.16, 9.68, 40.25], [5.16, 9.68, 39.28], [5.16, 7.19, 38.84], [5.16, 7.18, 37.87], [3.86, 8.43, 37.08], [1.26, 8.43, 37.07], [5.16, 9.68, 36.28], [5.16, 9.68, 35.31], [5.16, 7.19, 34.87], [5.16, 7.18, 33.9], [3.86, 8.43, 33.11], [1.26, 8.43, 33.1], [5.16, 9.68, 32.31], [0.05, 9.51, 31.36], [0.01, 7.25, 31.12], [5.19, 7.3, 30.16], [3.79, 8.42, 29.46], [1.32, 8.41, 29.25], [0.38, 9.3, 27.84], [4.7, 9.15, 27.46], [2.56, 4.69, 46.76], [2.57, 4.7, 45.8], [1.27, 5.94, 45.0], [3.86, 5.94, 45.0], [2.57, 7.19, 44.19], [2.56, 7.18, 43.23], [2.55, 4.69, 42.8], [2.56, 4.69, 41.84], [1.26, 5.94, 41.05], [3.86, 5.94, 41.04], [2.56, 7.18, 40.25], [2.56, 7.19, 39.28], [2.56, 4.69, 38.84], [2.56, 4.69, 37.87], [1.26, 5.94, 37.08], [3.86, 5.94, 37.07], [2.56, 7.18, 36.28], [2.56, 7.19, 35.31], [2.56, 4.69, 34.87], [2.56, 4.69, 33.9], [1.26, 5.94, 33.11], [3.86, 5.94, 33.1], [2.56, 7.18, 32.31], [2.52, 7.16, 31.35], [2.57, 4.71, 31.17], [2.52, 4.58, 30.22], [1.28, 5.92, 29.4], [3.88, 5.93, 29.35], [2.62, 7.15, 28.76], [2.51, 7.21, 27.8], [2.56, 9.67, 46.76], [2.57, 9.68, 45.8], [1.27, 0.96, 45.0], [3.86, 0.96, 45.0], [2.57, 2.2, 44.19], [2.56, 2.2, 43.23], [2.55, 9.67, 42.8], [2.56, 9.68, 41.84], [1.26, 0.95, 41.05], [3.86, 0.95, 41.04], [2.56, 2.2, 40.25], [2.56, 2.2, 39.28], [2.56, 9.68, 38.84], [2.56, 9.68, 37.87], [1.26, 0.95, 37.08], [3.86, 0.95, 37.07], [2.56, 2.2, 36.28], [2.56, 2.2, 35.31], [2.56, 9.68, 34.87], [2.56, 9.68, 33.9], [1.26, 0.95, 33.11], [3.86, 0.95, 33.1], [2.56, 2.2, 32.31], [2.55, 2.41, 31.37], [2.62, 0.32, 30.54], [2.55, 9.91, 29.66], [1.16, 0.95, 28.7], [3.56, 1.1, 28.4], [2.3, 2.61, 28.16], [2.52, 3.5, 27.82]], "relaxed_positions_A": [[4.05, 9.41, 7.0], [4.04, 5.54, 7.0], [4.89, 2.49, 7.22], [4.97, 7.48, 7.4], [0.21, 4.3, 7.68], [0.21, 0.69, 7.68], [1.19, 8.85, 7.66], [1.19, 6.1, 7.66], [1.95, 1.11, 8.2], [1.95, 3.88, 8.2], [2.77, 5.63, 8.38], [2.77, 9.32, 8.39], [3.24, 2.49, 8.74], [3.5, 7.48, 8.78], [4.42, 0.7, 9.19], [4.42, 4.29, 9.19], [2.53, 9.38, 10.41], [2.53, 5.58, 10.41], [3.37, 2.49, 10.78], [3.56, 7.48, 10.81], [4.14, 4.32, 11.12], [4.14, 0.66, 11.11], [4.94, 8.84, 11.36], [4.94, 6.11, 11.35], [0.56, 1.13, 11.75], [0.56, 3.86, 11.75], [1.36, 5.65, 11.98], [1.36, 9.3, 11.98], [1.94, 2.49, 12.21], [2.13, 7.48, 12.28], [3.0, 0.62, 12.61], [3.0, 4.36, 12.61], [1.18, 9.35, 13.91], [1.18, 5.61, 13.91], [2.04, 2.49, 14.24], [2.24, 7.48, 14.32], [2.81, 4.32, 14.54], [2.81, 0.67, 14.54], [3.59, 8.84, 14.84], [3.59, 6.12, 14.84], [4.44, 1.13, 15.17], [4.44, 3.85, 15.17], [0.03, 5.65, 15.47], [0.03, 9.3, 15.47], [0.6, 2.49, 15.69], [0.79, 7.48, 15.76], [1.66, 0.62, 16.1], [1.66, 4.36, 16.1], [5.04, 9.35, 17.39], [5.04, 5.61, 17.39], [0.7, 2.49, 17.73], [0.9, 7.48, 17.8], [1.47, 4.32, 18.02], [1.47, 0.67, 18.02], [2.25, 8.84, 18.32], [2.25, 6.12, 18.32], [3.1, 1.13, 18.65], [3.1, 3.85, 18.65], [3.89, 5.65, 18.95], [3.89, 9.3, 18.95], [4.46, 2.49, 19.17], [4.65, 7.48, 19.25], [0.32, 0.62, 19.58], [0.32, 4.36, 19.58], [3.7, 9.35, 20.88], [3.7, 5.61, 20.88], [4.56, 2.49, 21.21], [4.76, 7.48, 21.29], [0.11, 4.29, 21.53], [0.12, 0.67, 21.53], [0.91, 8.84, 21.8], [0.92, 6.11, 21.75], [1.75, 1.14, 22.15], [1.76, 3.85, 22.14], [2.54, 5.65, 22.34], [2.54, 9.32, 22.42], [3.13, 2.49, 22.71], [3.3, 7.47, 22.7], [4.17, 0.64, 23.08], [4.19, 4.34, 23.09], [2.34, 9.32, 24.34], [2.29, 5.61, 24.26], [3.2, 2.49, 24.79], [3.46, 7.5, 24.71], [3.96, 4.35, 25.09], [3.96, 0.63, 25.06], [4.82, 8.84, 25.22], [4.78, 6.11, 25.21], [0.39, 1.13, 25.73], [0.33, 3.89, 25.9], [1.3, 5.69, 25.75], [1.26, 9.28, 25.93], [1.75, 2.48, 26.18], [1.9, 7.43, 26.17], [2.84, 0.41, 26.58], [2.74, 4.58, 26.5], [5.16, 2.18, 46.81], [5.16, 2.19, 45.86], [3.86, 3.44, 45.05], [1.26, 3.44, 45.05], [5.16, 4.68, 44.25], [5.16, 4.68, 43.29], [5.15, 2.19, 42.86], [5.16, 2.19, 41.9], [3.86, 3.43, 41.1], [1.26, 3.43, 41.1], [5.16, 4.68, 40.3], [5.16, 4.68, 39.34], [5.16, 2.19, 38.89], [5.16, 2.19, 37.93], [3.86, 3.43, 37.13], [1.26, 3.43, 37.13], [5.16, 4.68, 36.33], [5.16, 4.68, 35.37], [5.16, 2.19, 34.92], [5.16, 2.19, 33.96], [3.86, 3.43, 33.16], [1.26, 3.43, 33.16], [5.16, 4.68, 32.36], [5.17, 4.72, 31.4], [4.84, 1.49, 30.47], [4.98, 1.93, 29.63], [3.8, 3.43, 29.39], [1.12, 3.39, 29.46], [5.15, 4.71, 28.71], [5.08, 4.44, 27.79], [5.16, 7.17, 46.81], [5.16, 7.18, 45.86], [3.86, 8.42, 45.05], [1.26, 8.42, 45.05], [5.16, 9.67, 44.25], [5.16, 9.66, 43.29], [5.15, 7.17, 42.86], [5.16, 7.17, 41.9], [3.86, 8.42, 41.1], [1.26, 8.42, 41.1], [5.16, 9.67, 40.3], [5.16, 9.67, 39.34], [5.16, 7.17, 38.89], [5.16, 7.17, 37.93], [3.86, 8.42, 37.13], [1.26, 8.42, 37.13], [5.16, 9.67, 36.33], [5.16, 9.67, 35.37], [5.16, 7.17, 34.92], [5.16, 7.17, 33.96], [3.86, 8.42, 33.16], [1.26, 8.42, 33.16], [5.16, 9.67, 32.36], [0.04, 9.5, 31.42], [0.03, 7.26, 31.14], [5.19, 7.31, 30.18], [3.8, 8.43, 29.45], [1.32, 8.42, 29.25], [0.38, 9.3, 27.84], [4.69, 9.16, 27.48], [2.56, 4.68, 46.81], [2.56, 4.69, 45.86], [1.26, 5.93, 45.05], [3.86, 5.93, 45.05], [2.56, 7.18, 44.25], [2.56, 7.17, 43.29], [2.55, 4.68, 42.86], [2.56, 4.68, 41.9], [1.26, 5.93, 41.1], [3.86, 5.93, 41.1], [2.56, 7.17, 40.3], [2.56, 7.17, 39.34], [2.56, 4.68, 38.89], [2.56, 4.68, 37.93], [1.26, 5.93, 37.13], [3.86, 5.93, 37.13], [2.56, 7.17, 36.33], [2.56, 7.17, 35.37], [2.56, 4.68, 34.92], [2.56, 4.68, 33.96], [1.26, 5.93, 33.16], [3.86, 5.93, 33.16], [2.56, 7.17, 32.36], [2.53, 7.17, 31.4], [2.57, 4.72, 31.2], [2.52, 4.57, 30.25], [1.29, 5.92, 29.42], [3.88, 5.93, 29.39], [2.62, 7.14, 28.77], [2.52, 7.2, 27.81], [2.56, 9.66, 46.81], [2.56, 9.67, 45.86], [1.26, 0.95, 45.05], [3.86, 0.95, 45.05], [2.56, 2.19, 44.25], [2.56, 2.19, 43.29], [2.55, 9.66, 42.86], [2.56, 9.67, 41.9], [1.26, 0.94, 41.1], [3.86, 0.94, 41.1], [2.56, 2.19, 40.3], [2.56, 2.19, 39.34], [2.56, 9.67, 38.89], [2.56, 9.67, 37.93], [1.26, 0.94, 37.13], [3.86, 0.94, 37.13], [2.56, 2.19, 36.33], [2.56, 2.19, 35.37], [2.56, 9.67, 34.92], [2.56, 9.67, 33.96], [1.26, 0.94, 33.16], [3.86, 0.94, 33.16], [2.56, 2.19, 32.36], [2.55, 2.42, 31.43], [2.63, 0.33, 30.53], [2.56, 9.92, 29.65], [1.15, 0.95, 28.7], [3.56, 1.11, 28.38], [2.3, 2.61, 28.16], [2.52, 3.51, 27.82]], "largest_force_eV_per_A": 0.035}, "notes_on_the_results": {"warnings": ["The joined cell has rearranged, moving an atom of H in LiOH by 1.4 Å, and another search could end elsewhere."]}, "run_times": ["structure search with the learned potential PET-MAD and D3 (216 atoms): 715 s on 16 vCPUs (AMD EPYC).", "r²SCAN+rVV10 potentials and edges of a bulk crystal in our DFT code, 2 runs (6 to 16 atoms): 3 to 15 s each on 16 vCPUs (AMD EPYC, Intel Xeon).", "HSE06 band edges of a bulk crystal in our DFT code, 2 runs (6 to 16 atoms): 5 to 21 s each on 16 vCPUs (AMD EPYC, Intel Xeon).", "r²SCAN+rVV10 relaxation of a slab in our DFT code, 3 runs (96 to 216 atoms): 39 to 219 s each on 16 vCPUs (AMD EPYC).", "r²SCAN+rVV10 single point of a slab in our DFT code, 3 runs (96 to 216 atoms): 12 to 76 s each on 16 vCPUs (AMD EPYC, Intel Xeon)."]}